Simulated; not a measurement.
{"formula": "YV2Ir2", "space_group": "I4/mmm", "property": "altermagnetism and spin splitting", "method": {"name": "r²SCAN", "program": "dft", "known_error": "Its classing of a given order agreed with a second analysis for all 137 antiferromagnets in our tests, so it is as sure as the calculated order and structure."}, "notes": ["In the calculated order, spins are opposed in all of the V–V pairs at 2.96 Å and in none at 4.19 Å. The real crystal's pattern can be another.", "The values leave out spin–orbit coupling."], "caution": "The crystal's structure or ground state is in some doubt; see the notes after the results.", "values": {"is_altermagnet": false, "largest_spin_moment_within_a_sphere_μB": 0.63}, "structure": {"cell": {"a": 4.192, "c": 10.237}, "sites": [["Y", "2a", 0, 0, 0], ["V", "4d", 0, 0.5, 0.25], ["Ir", "4e", 0, 0, 0.3729]], "relaxed_in": "r²SCAN", "starting_structure": "a guess, made by putting other elements into a known structure and scaling its cell"}, "ground_state": {"method": "r²SCAN", "program": "dft", "energy_above_hull_meV_per_atom": 89, "magnetic_order": "antiferromagnetic"}, "notes_on_the_results": {"notes": ["It isn't an altermagnet, since a translation takes one spin's atoms to the other's, which makes the two spins' bands the same at every k-point. None of the orders that were searched is one.", "The remaining notes are on the crystal's structure and ground state.", "Only some starts reach its moments, and DFT often gives such a metal moments that the real one lacks, so this one's may not be real."]}}